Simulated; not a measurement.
{"reaction": "WO2Cl2 + Si2H6 → WH(O)2Cl + SiH3SiH2Cl", "what": "Exchange of ligands in the gas: Cl on W changes places with H on the Si of Si2H6.", "about": "One reaction of two uncharged molecules in the gas. The first is a precursor for atomic layer or chemical vapour deposition, a fragment of one or the product of its earlier exchanges, and the other a co-reactant, etchant, by-product or radical that it may meet. Such reactions run where doses overlap, and are only analogues of those on a surface. The reaction was listed by rule, so the same pair may react faster in another way, and its molecules may never have been made. Each is taken as a monomer, though some, such as BH3 and many of Al's, dimerise. Formulas show which atoms are joined, and no multiple bonds.", "method": {"program": "PySCF 2.15.1, in Gaussian basis sets with density fitting. Elements beyond Kr have scalar-relativistic core potentials, and lighter ones no relativity.", "search": "The learned potential OrbMol-v2 searched each molecule's shapes, conformers and spins. It sought the path from random guesses with the bonds half made, and by drawing the free molecules together, and followed each saddle down on both sides. Isomers of one complex are taken to interconvert freely.", "structures": "The lowest few forms of each molecule and the lowest path's saddles were relaxed in ωB97X-D3(BJ), in def2-TZVP with def2-SVP on C and H. So were that path's intermediates, and the reactants' complex and the deepest one where the potential binds them by over 34 kJ/mol, in one whole spin. That functional also gave the harmonic vibrations (by finite differences), the dipoles, the Mayer bond orders and the Hirshfeld charges, whose free atoms are spherical, spin-restricted Hartree–Fock ones.", "energies": "Single points on those structures in def2-TZVPD, with no counterpoise correction. ωB97M-V is the main method, and each molecule has the spin that is lowest in it. Open shells are unrestricted, and so is a singlet saddle, pair's complex or molecule with a partly filled d shell, where ωB97X-D3(BJ) finds that lower. Those states were tested for stability only in that functional, from which the others start. The d⁰ molecules of Cr, Ru and Os were tested too, unless a doubt says otherwise, but are taken as open shells only where all four functionals prefer that by 8 kJ/mol or more, since exact exchange favours it. Other singlet molecules are restricted and untested. r²SCAN has no exact exchange, and usually puts barriers too low. Spin–orbit coupling is left out, but for the levels of free O, OH and halogen atoms, which are from separate first-order PBE0 runs in our DFT code.", "CCSD(T)": "On restricted Hartree–Fock orbitals with a frozen core, in def2-TZVPP, plus MP2's change on going to def2-QZVPP. It isn't extrapolated to a complete basis. Transition metals' outer s and p shells, and the d shells of Ga to Br and In to I, are correlated in these valence bases with no counterpoise correction, which overbinds their saddles and complexes (by up to 26 kJ/mol, or 39%, in a few tests in MP2).", "thermal_terms": "Ideal gases at 1 bar, of rigid rotors with unscaled harmonic vibrations, each in one conformer. The entropy of modes under about 100 cm⁻¹ is damped by Grimme's formula. All the methods share these terms.", "rates": "Transition-state theory from the free reactants over each saddle, with Eckart's tunnelling. That is in series with their meeting, as hard spheres 5 Å across, and with the products' parting, by detailed balance with such a meeting (or for a single product, with its falling apart at kT/h). They're forward rates, in the limit of high pressure, with any complex in a steady state. An error of 10 kJ/mol changes one eightfold at 300 °C. The shared entropies' error can be tenfold too, and isn't in the spread."}, "known_errors": ["Against measurements on small molecules, ωB97M-V missed three of our five marks. Its reaction enthalpies are off by 7 kJ/mol on average (8%) in 27 cases with no transition metal, which passed, and by 20 (24%) in 14 with one, which missed. Its 16 rates of abstraction are off threefold on average, which passed. Its 12 other rates are off twentyfold, and their changes between like cases by 106%, which missed. The worst are its only two of transition metals: Ti(NMe2)4 with NH3 is ten million times too slow, for no known reason, and Fe(CO)4 with H2, which changes spin, 20,000 times too fast. Its 20 activation energies are off by 7 kJ/mol (42%), which missed. In that order CCSD(T), which lacks that Ti case, is off by 6%, 16%, elevenfold, eightfold and 21%. Four more cases have no calculated rate. Nearly all the rates are of silanes and germanes, and none is of Mo, W, Ru, Rh or Ir, nor of an exchange between centres, a silylation, an addition to an oxo or a transfer of O.", "In 47 random cases with a rate, most of them small, a separate search from other random starts gave one over ten times higher in 1 (2%), by 300,000 times, and over ten times lower in 2.", "DFT refines only the potential's lowest saddle for a stage, unless that fails. "], "molecules": {"WO2Cl2": {"spin": "singlet", "reacting_bonds": ["W–Cl 2.25 Å, order 1.09"], "charges_e": ["W +0.78"], "dipole_D": 1.84, "symmetry_number": 2}, "Si2H6": {"spin": "singlet", "reacting_bonds": ["Si–H 1.49 Å, order 0.95"], "charges_e": ["Si +0.20"], "dipole_D": 0.0, "symmetry_number": 6}, "WH(O)2Cl": {"spin": "singlet", "reacting_bonds": ["W–H 1.72 Å, order 0.97"], "charges_e": ["W +0.77"], "dipole_D": 2.14, "symmetry_number": 1}, "SiH3SiH2Cl": {"spin": "singlet", "reacting_bonds": ["Si–Cl 2.06 Å, order 1.11"], "charges_e": ["Si +0.25"], "dipole_D": 1.44, "symmetry_number": 1}}, "reaction_enthalpy_at_298_K_kJ_mol": {"ωB97M-V": 36.6, "PW6B95-D3(BJ)": 44.8, "PBE0-D3(BJ)": 45.0, "r²SCAN-D4": 52.6, "CCSD(T)": 43.3, "range": "16.0 kJ/mol, 36% of their mean size", "signs": "agree"}, "of_which_zero_point_kJ_mol": 0.9, "reaction_entropy_at_298_K_J_mol_K": 24.7, "ωB97M-V_reaction_free_energy_at_1_bar_kJ_mol": {"100 °C": 27.5, "200 °C": 25.2, "300 °C": 23.0, "400 °C": 20.8}, "paths": [{"whole_spin": "singlet", "tries": 192, "path": "The lowest found. A lower one may exist.", "stages": [{"saddle_between": "the reactants' complex and the products' complex, by descents in DFT", "imaginary_mode_cm-1": "259i", "enthalpy_over_the_free_reactants_at_298_K_kJ_mol": {"ωB97M-V": 99.6, "PW6B95-D3(BJ)": 92.7, "PBE0-D3(BJ)": 91.6, "r²SCAN-D4": 100.1, "CCSD(T)": 99.9, "range": "8.5 kJ/mol, 9% of their mean size", "signs": "agree"}, "of_which_zero_point_kJ_mol": 6.3, "entropy_at_298_K_J_mol_K": -164.1, "parting": ["W–Cl 2.48 Å, order 0.58", "Si–H 1.71 Å, order 0.42"], "forming": ["W–H 1.80 Å, order 0.48", "Si–Cl 2.40 Å, order 0.58"], "other_bonds_between_the_two": ["W–Si 3.12 Å, order 0.17"], "charge_on_the_first_reactants_atoms_e": -0.1, "structure_Å": "W 0.00 0.00 0.00; Cl -1.08 1.93 0.59; Cl -2.29 -0.94 -0.05; O 0.82 0.36 -1.44; O 1.15 -0.24 1.22; Si -0.73 -1.73 -3.31; H -1.37 -2.66 -4.28; H 0.72 -1.62 -3.58; H -1.40 -0.41 -3.38; Si -1.09 -2.67 -1.21; H -0.08 -3.71 -0.87; H -2.37 -3.40 -1.11; H 0.07 -1.77 -0.31"}], "lowest_complexes_found": [{"what": "the products' complex", "enthalpy_over_the_free_reactants_at_298_K_kJ_mol": {"ωB97M-V": 13.6, "PW6B95-D3(BJ)": 18.4, "PBE0-D3(BJ)": 22.4, "r²SCAN-D4": 32.5, "range": "18.9 kJ/mol, 87% of their mean size", "signs": "agree"}, "entropy_at_298_K_J_mol_K": -147.7, "parting": ["W–Cl 2.88 Å, order 0.23", "Si–H 3.94 Å, order 0.00"], "forming": ["W–H 1.71 Å, order 0.97", "Si–Cl 2.11 Å, order 0.94"], "charge_on_the_first_reactants_atoms_e": -0.08}]}], "rates": {"°C": [100, 200, 300, 400], "log10_rate_constant_cm3_per_molecule_and_s": {"ωB97M-V": [-29.0, -25.9, -23.9, -22.5], "PW6B95-D3(BJ)": [-28.0, -25.2, -23.3, -22.0], "PBE0-D3(BJ)": [-27.9, -25.1, -23.2, -21.9], "r²SCAN-D4": [-29.1, -26.0, -24.0, -22.5], "CCSD(T)": [-29.0, -26.0, -24.0, -22.5], "range": [1.2, 0.9, 0.8, 0.6]}, "ωB97M-V_log10_chance_per_collision": [-19.5, -16.5, -14.5, -13.1], "ωB97M-V_limited_at_300_°C_by": "a saddle", "ωB97M-V_tunnelling_factor_at_the_highest_saddle": [1.0, 1.0, 1.0, 1.0]}, "run_times": ["search over shapes, conformers and spins, with the learned potential OrbMol-v2, 4 runs (5 to 8 atoms): 12 to 21 s each on 4 vCPUs (AMD EPYC, Intel Xeon).", "ωB97X-D3(BJ) relaxations and vibrations, and single points in four functionals, in PySCF, 2 runs (5 atoms): 89 to 180 s each on 8 vCPUs (AMD EPYC, Intel Xeon).", "ωB97X-D3(BJ) relaxations and vibrations, and single points in four functionals, in PySCF, 2 runs (8 atoms): 60 to 114 s each on 4 vCPUs (AMD EPYC, Intel Xeon).", "search for a reaction's path, with the learned potential OrbMol-v2, 2 runs (13 atoms): 330 to 470 s each on 16 vCPUs (AMD EPYC).", "ωB97X-D3(BJ) saddle search and vibrations, and single points in four functionals, in PySCF (13 atoms): 3,053 s on 8 vCPUs (AMD EPYC).", "ωB97X-D3(BJ) relaxation of a complex, its vibrations, and single points in four functionals, in PySCF (13 atoms): 1,473 s on 8 vCPUs (AMD EPYC).", "CCSD(T) in a triple-zeta basis, and MP2 in that and a quadruple-zeta one, in PySCF (13 atoms): 3,117 s on 16 vCPUs (AMD EPYC).", "CCSD(T) in a triple-zeta basis, and MP2 in that and a quadruple-zeta one, in PySCF, 2 runs (5 atoms): 80 to 248 s each on 8 vCPUs (AMD EPYC).", "CCSD(T) in a triple-zeta basis, and MP2 in that and a quadruple-zeta one, in PySCF, 2 runs (8 atoms): 59 to 179 s each on 4 vCPUs (AMD EPYC)."]}